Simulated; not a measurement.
{"reaction": "Mo(CH2CHCH2)Cp(CO)2 + SiH3N(CH3)2 → Mo(N(CH3)2)Cp(CO)2 + SiH3CH2CHCH2", "what": "Exchange of ligands in the gas: CH2CHCH2 on Mo changes places with N(CH3)2 on the Si of SiH3N(CH3)2.", "abbreviations": {"Cp": "cyclopentadienyl, C5H5", "CH2CHCH2": "allyl"}, "about": "One reaction of two uncharged molecules in the gas. The first is a precursor for atomic layer or chemical vapour deposition, a fragment of one or the product of its earlier exchanges, and the other a co-reactant, etchant, by-product or radical that it may meet. Such reactions run where doses overlap, and are only analogues of those on a surface. The reaction was listed by rule, so the same pair may react faster in another way, and its molecules may never have been made. Each is taken as a monomer, though some, such as BH3 and many of Al's, dimerise. Formulas show which atoms are joined, and no multiple bonds.", "method": {"program": "PySCF 2.15.1, in Gaussian basis sets with density fitting. Elements beyond Kr have scalar-relativistic core potentials, and lighter ones no relativity.", "search": "The learned potential OrbMol-v2 searched each molecule's shapes, conformers and spins. It sought the path from random guesses with the bonds half made, and by drawing the free molecules together, and followed each saddle down on both sides. Isomers of one complex are taken to interconvert freely.", "structures": "The lowest few forms of each molecule and the lowest path's saddles were relaxed in ωB97X-D3(BJ), in def2-TZVP with def2-SVP on C and H. So were that path's intermediates, and the reactants' complex and the deepest one where the potential binds them by over 34 kJ/mol, in one whole spin. That functional also gave the harmonic vibrations (by finite differences), the dipoles, the Mayer bond orders and the Hirshfeld charges, whose free atoms are spherical, spin-restricted Hartree–Fock ones.", "energies": "Single points on those structures in def2-TZVPD, with no counterpoise correction. ωB97M-V is the main method, and each molecule has the spin that is lowest in it. Open shells are unrestricted, and so is a singlet saddle, pair's complex or molecule with a partly filled d shell, where ωB97X-D3(BJ) finds that lower. Those states were tested for stability only in that functional, from which the others start. The d⁰ molecules of Cr, Ru and Os were tested too, unless a doubt says otherwise, but are taken as open shells only where all four functionals prefer that by 8 kJ/mol or more, since exact exchange favours it. Other singlet molecules are restricted and untested. r²SCAN has no exact exchange, and usually puts barriers too low. Spin–orbit coupling is left out, but for the levels of free O, OH and halogen atoms, which are from separate first-order PBE0 runs in our DFT code.", "thermal_terms": "Ideal gases at 1 bar, of rigid rotors with unscaled harmonic vibrations, each in one conformer. The entropy of modes under about 100 cm⁻¹ is damped by Grimme's formula. All the methods share these terms.", "rates": "Transition-state theory from the free reactants over each saddle, with Eckart's tunnelling. That is in series with their meeting, as hard spheres 5 Å across, and with the products' parting, by detailed balance with such a meeting (or for a single product, with its falling apart at kT/h). They're forward rates, in the limit of high pressure, with any complex in a steady state. An error of 10 kJ/mol changes one eightfold at 300 °C. The shared entropies' error can be tenfold too, and isn't in the spread."}, "known_errors": ["Against measurements on small molecules, ωB97M-V missed three of our five marks. Its reaction enthalpies are off by 7 kJ/mol on average (8%) in 27 cases with no transition metal, which passed, and by 20 (24%) in 14 with one, which missed. Its 16 rates of abstraction are off threefold on average, which passed. Its 12 other rates are off twentyfold, and their changes between like cases by 106%, which missed. The worst are its only two of transition metals: Ti(NMe2)4 with NH3 is ten million times too slow, for no known reason, and Fe(CO)4 with H2, which changes spin, 20,000 times too fast. Its 20 activation energies are off by 7 kJ/mol (42%), which missed. In that order CCSD(T), which lacks that Ti case, is off by 6%, 16%, elevenfold, eightfold and 21%. Four more cases have no calculated rate. Nearly all the rates are of silanes and germanes, and none is of Mo, W, Ru, Rh or Ir, nor of an exchange between centres, a silylation, an addition to an oxo or a transfer of O.", "In 47 random cases with a rate, most of them small, a separate search from other random starts gave one over ten times higher in 1 (2%), by 300,000 times, and over ten times lower in 2.", "DFT refines only the potential's lowest saddle for a stage, unless that fails. "], "molecules": {"Mo(CH2CHCH2)Cp(CO)2": {"spin": "singlet", "reacting_bonds": ["Mo–C 2.20 Å, order 0.59; summed over that group's 3 donor atoms, 1.98"], "charges_e": ["Mo +0.38"], "dipole_D": 3.95, "symmetry_number": 1}, "SiH3N(CH3)2": {"spin": "singlet", "reacting_bonds": ["Si–N 1.72 Å, order 1.11"], "charges_e": ["Si +0.34"], "dipole_D": 1.06, "symmetry_number": 1}, "Mo(N(CH3)2)Cp(CO)2": {"spin": "singlet", "reacting_bonds": ["Mo–N 1.95 Å, order 0.90"], "charges_e": ["Mo +0.40"], "dipole_D": 3.92, "symmetry_number": 1}, "SiH3CH2CHCH2": {"spin": "singlet", "reacting_bonds": ["Si–C 1.88 Å, order 1.03"], "charges_e": ["Si +0.31"], "dipole_D": 0.57, "symmetry_number": 1}}, "reaction_enthalpy_at_298_K_kJ_mol": {"ωB97M-V": 93.4, "PW6B95-D3(BJ)": 93.1, "PBE0-D3(BJ)": 94.4, "r²SCAN-D4": 81.4, "range": "13.0 kJ/mol, 14% of their mean size", "signs": "agree"}, "of_which_zero_point_kJ_mol": -4.8, "reaction_entropy_at_298_K_J_mol_K": 20.1, "ωB97M-V_reaction_free_energy_at_1_bar_kJ_mol": {"100 °C": 86.2, "200 °C": 84.5, "300 °C": 83.0, "400 °C": 81.4}, "paths": [{"whole_spin": "singlet", "tries": 352, "path": "The lowest that one search found. A lower one may exist.", "another_search": "Those tries were in two searches, and the other's path is 0.0 powers of ten slower at 300 °C in ωB97M-V.", "stages": [{"saddle_between": "the reactants' complex and the products' complex, by descents in DFT", "imaginary_mode_cm-1": "198i", "enthalpy_over_the_free_reactants_at_298_K_kJ_mol": {"ωB97M-V": 183.8, "PW6B95-D3(BJ)": 180.8, "PBE0-D3(BJ)": 188.0, "r²SCAN-D4": 185.6, "range": "7.2 kJ/mol, 4% of their mean size", "signs": "agree"}, "of_which_zero_point_kJ_mol": 8.2, "entropy_at_298_K_J_mol_K": -222.2, "parting": ["Mo–C 2.58 Å, order 0.49; summed over that group's 3 donor atoms, 0.86", "Si–N 1.98 Å, order 0.58"], "forming": ["Mo–N 2.28 Å, order 0.48", "Si–C 2.01 Å, order 0.85"], "charge_on_the_first_reactants_atoms_e": 0.24, "structure_Å": "Mo 0.00 0.00 0.00; C -0.79 3.40 0.22; H -0.71 4.17 -0.55; H -1.07 3.87 1.17; C 0.46 2.63 0.33; H 0.91 2.48 1.32; C 1.18 2.17 -0.74; H 2.20 1.81 -0.61; H 0.89 2.46 -1.75; C 0.37 -0.86 2.21; H -0.21 -0.57 3.09; C 1.57 -0.25 1.78; H 2.08 0.57 2.27; C 2.00 -0.92 0.59; H 2.92 -0.72 0.04; C 1.05 -1.95 0.30; H 1.12 -2.68 -0.51; C 0.03 -1.89 1.30; H -0.83 -2.57 1.38; C -1.38 -0.85 -1.13; O -2.04 -1.51 -1.80; C 0.68 -0.03 -1.84; O 1.09 -0.12 -2.91; C -1.67 1.61 2.27; H -1.75 0.86 3.07; H -0.70 2.11 2.39; H -2.47 2.35 2.44; N -1.84 0.98 0.94; C -2.96 0.04 1.14; H -3.81 0.56 1.60; H -3.31 -0.37 0.18; H -2.66 -0.79 1.80; Si -2.28 2.25 -0.51; H -3.43 3.09 -0.03; H -3.02 1.06 -1.09; H -1.87 2.70 -1.91"}], "lowest_complexes_found": [{"what": "an intermediate with both the old and the new bonds, off the path that was found", "enthalpy_over_the_free_reactants_at_298_K_kJ_mol": {"ωB97M-V": 125.9, "PW6B95-D3(BJ)": 126.2, "PBE0-D3(BJ)": 127.4, "r²SCAN-D4": 126.4, "range": "1.5 kJ/mol, 1% of their mean size", "signs": "agree"}, "entropy_at_298_K_J_mol_K": -218.5, "parting": ["Mo–C 2.32 Å, order 0.60; summed over that group's 3 donor atoms, 1.22", "Si–N 2.20 Å, order 0.36"], "forming": ["Mo–N 2.26 Å, order 0.55", "Si–C 1.91 Å, order 0.99"], "charge_on_the_first_reactants_atoms_e": 0.26}]}], "rates": {"°C": [100, 200, 300, 400], "log10_rate_constant_cm3_per_molecule_and_s": {"ωB97M-V": [-43.7, -38.1, -34.3, -31.7], "PW6B95-D3(BJ)": [-43.3, -37.7, -34.1, -31.5], "PBE0-D3(BJ)": [-44.3, -38.5, -34.7, -32.0], "r²SCAN-D4": [-44.0, -38.3, -34.5, -31.8], "range": [1.0, 0.8, 0.6, 0.5]}, "ωB97M-V_log10_chance_per_collision": [-34.2, -28.6, -24.9, -22.3], "ωB97M-V_limited_at_300_°C_by": "a saddle", "ωB97M-V_tunnelling_factor_at_the_highest_saddle": [1.0, 1.0, 1.0, 1.0]}, "doubts": ["Some of these results are doubtful; see the notes after them."], "notes_on_the_results": {"doubts": ["DFT didn't confirm the potential's lowest saddle for a stage of the singlet path, so the one given is from its next, which was up to 39 kJ/mol higher."]}, "run_times": ["search over shapes, conformers and spins, with the learned potential OrbMol-v2, 4 runs (12 to 24 atoms): 20 to 376 s each on 4 vCPUs (AMD EPYC, Intel Xeon).", "ωB97X-D3(BJ) relaxations and vibrations, and single points in four functionals, in PySCF (23 atoms): 2,942 s on 8 vCPUs (Intel Xeon).", "ωB97X-D3(BJ) relaxations and vibrations, and single points in four functionals, in PySCF, 2 runs (12 to 13 atoms): 223 to 245 s each on 4 vCPUs (AMD EPYC, Intel Xeon).", "ωB97X-D3(BJ) relaxations and vibrations, and single points in four functionals, in PySCF (24 atoms): 7,088 s on 16 vCPUs (AMD EPYC).", "search for a reaction's path, with the learned potential OrbMol-v2, 3 runs (36 atoms): 2,399 to 9,356 s each on 16 vCPUs (AMD EPYC).", "ωB97X-D3(BJ) saddle search and vibrations, and single points in four functionals, in PySCF, 4 runs (36 atoms): 4,809 to 38,369 s each on 32 vCPUs (AMD EPYC, Intel Xeon).", "ωB97X-D3(BJ) relaxation of a complex, its vibrations, and single points in four functionals, in PySCF, 2 runs (36 atoms): 7,711 to 15,193 s each on 32 vCPUs (AMD EPYC)."]}